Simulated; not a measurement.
{"series": "Wet etching by water, helped by H₃PO₄, with 3 further water molecules: Si–H, with F or GeH₃ on the centre", "what_changes": "the number of GeH₃ groups on the centre", "about": "These values are gathered from the members' own records, and the series may have further members that aren't given here. A pair of members is compared in the methods that have both. The methods disagree on it if two put it in opposite orders, each by more than any stated margin, and it's otherwise too close to tell if one is within that margin. Signs are counted likewise. A percentage is null where the mean size is within the margin. Agreement between methods doesn't show that they're right.", "quantities": [{"quantity": "the free-energy barrier at 25 °C, in kJ/mol, as the largest rise from the separate reactants, their complex or an intermediate", "methods_and_checks": ["Each cluster is a free molecule, whose name gives the bond that breaks after a dash, or as atoms 1 and 2 of its SMILES, and one step's rate isn't a film's etch rate. The functionals' values are def2-TZVPD single points by PySCF 2.15.1, in SMD water unless another continuum is named, on B3LYP-D4's structures, which a learned potential proposed, and with B3LYP-D4's vibrations. Any CCSD(T) is Psi4 1.11's DLPNO, with MP2's correction to the basis limit and ωB97M-V's solvation. The separate reactants are the cluster alone, and the etchant with its waters, each at 1 mol/L but for water, which is pure. Every method's barrier is along the path whose top is the lowest found by ωB97M-V, though it may start from a minimum beside that path, and every method's highest free energy is on that same path, which needn't be the lowest by the other methods. These calculations missed their check against measurements. ωB97M-V's barriers are 13 kJ/mol (17%) off on average for molecules in water, and order 49 of 53 clearly different pairs rightly, but its differences are about as far off as the measured ones are large. Against films' etch rates it's 27 kJ/mol (30%) off for Si, Ge and their compounds, and 44 (54%) too low for metals' oxides. It orders only 24 of 35 clear pairs of films rightly, and wrongly makes nitride faster than silica in dilute HF, and Ge slower than Si in H₂O₂.", "Water's own path also runs in such a bath, so a barrier above water's doesn't mean that this etchant slows the step."], "members": [{"member": "SiF₃–H", "note": "Associative.", "ωB97M-V": 72.8, "PBE0-D3(BJ)": 63.9, "r²SCAN-D4": 59.6, "LC-ωPBE-D3(BJ)": 68.5, "ωB97M-V in C-PCM": 70.9}, {"member": "Si(GeH₃)₃–H", "note": "Direct.", "ωB97M-V": 147.6, "PBE0-D3(BJ)": 140.0, "r²SCAN-D4": 132.2, "LC-ωPBE-D3(BJ)": 142.7, "ωB97M-V in C-PCM": 159.5}], "agreement": {"margin": 4.0, "all methods": {"on_each_member's_sign": {"agree": 2, "disagree": 0}, "on_each_pair's_order": {"agree": 1, "disagree": 0}}, "PBE0-D3(BJ) against ωB97M-V": {"on_each_member's_sign": {"agree": 2, "disagree": 0}, "on_each_pair's_order": {"agree": 1, "disagree": 0}, "mean_difference": -8.25, "mean_absolute_difference_as_percent_of_the_mean_size": 7.5, "mean_absolute_difference_in_changes_between_members_as_percent_of_their_mean_size": 1.7}, "r²SCAN-D4 against ωB97M-V": {"on_each_member's_sign": {"agree": 2, "disagree": 0}, "on_each_pair's_order": {"agree": 1, "disagree": 0}, "mean_difference": -14.3, "mean_absolute_difference_as_percent_of_the_mean_size": 13.0, "mean_absolute_difference_in_changes_between_members_as_percent_of_their_mean_size": 2.9}, "LC-ωPBE-D3(BJ) against ωB97M-V": {"on_each_member's_sign": {"agree": 2, "disagree": 0}, "on_each_pair's_order": {"agree": 1, "disagree": 0}, "mean_difference": -4.6, "mean_absolute_difference_as_percent_of_the_mean_size": 4.2, "mean_absolute_difference_in_changes_between_members_as_percent_of_their_mean_size": 0.8}, "ωB97M-V in C-PCM against ωB97M-V": {"on_each_member's_sign": {"agree": 2, "disagree": 0}, "on_each_pair's_order": {"agree": 1, "disagree": 0}, "mean_difference": 5.0, "mean_absolute_difference_as_percent_of_the_mean_size": 6.3, "mean_absolute_difference_in_changes_between_members_as_percent_of_their_mean_size": 18.4}}}, {"quantity": "the path's highest free energy above the separate reactants at 25 °C, in kJ/mol", "methods_and_checks": ["Each cluster is a free molecule, whose name gives the bond that breaks after a dash, or as atoms 1 and 2 of its SMILES, and one step's rate isn't a film's etch rate. The functionals' values are def2-TZVPD single points by PySCF 2.15.1, in SMD water unless another continuum is named, on B3LYP-D4's structures, which a learned potential proposed, and with B3LYP-D4's vibrations. Any CCSD(T) is Psi4 1.11's DLPNO, with MP2's correction to the basis limit and ωB97M-V's solvation. The separate reactants are the cluster alone, and the etchant with its waters, each at 1 mol/L but for water, which is pure. Every method's barrier is along the path whose top is the lowest found by ωB97M-V, though it may start from a minimum beside that path, and every method's highest free energy is on that same path, which needn't be the lowest by the other methods. These calculations missed their check against measurements. ωB97M-V's barriers are 13 kJ/mol (17%) off on average for molecules in water, and order 49 of 53 clearly different pairs rightly, but its differences are about as far off as the measured ones are large. Against films' etch rates it's 27 kJ/mol (30%) off for Si, Ge and their compounds, and 44 (54%) too low for metals' oxides. It orders only 24 of 35 clear pairs of films rightly, and wrongly makes nitride faster than silica in dilute HF, and Ge slower than Si in H₂O₂.", "Water's own path also runs in such a bath, so a barrier above water's doesn't mean that this etchant slows the step."], "members": [{"member": "SiF₃–H", "ωB97M-V": 72.8, "PBE0-D3(BJ)": 63.9, "r²SCAN-D4": 55.3, "LC-ωPBE-D3(BJ)": 68.5, "ωB97M-V in C-PCM": 70.9}, {"member": "Si(GeH₃)₃–H", "ωB97M-V": 147.6, "PBE0-D3(BJ)": 140.0, "r²SCAN-D4": 132.2, "LC-ωPBE-D3(BJ)": 142.7, "ωB97M-V in C-PCM": 159.5}], "agreement": {"margin": 4.0, "all methods": {"on_each_member's_sign": {"agree": 2, "disagree": 0}, "on_each_pair's_order": {"agree": 1, "disagree": 0}}, "PBE0-D3(BJ) against ωB97M-V": {"on_each_member's_sign": {"agree": 2, "disagree": 0}, "on_each_pair's_order": {"agree": 1, "disagree": 0}, "mean_difference": -8.25, "mean_absolute_difference_as_percent_of_the_mean_size": 7.5, "mean_absolute_difference_in_changes_between_members_as_percent_of_their_mean_size": 1.7}, "r²SCAN-D4 against ωB97M-V": {"on_each_member's_sign": {"agree": 2, "disagree": 0}, "on_each_pair's_order": {"agree": 1, "disagree": 0}, "mean_difference": -16.5, "mean_absolute_difference_as_percent_of_the_mean_size": 14.9, "mean_absolute_difference_in_changes_between_members_as_percent_of_their_mean_size": 2.8}, "LC-ωPBE-D3(BJ) against ωB97M-V": {"on_each_member's_sign": {"agree": 2, "disagree": 0}, "on_each_pair's_order": {"agree": 1, "disagree": 0}, "mean_difference": -4.6, "mean_absolute_difference_as_percent_of_the_mean_size": 4.2, "mean_absolute_difference_in_changes_between_members_as_percent_of_their_mean_size": 0.8}, "ωB97M-V in C-PCM against ωB97M-V": {"on_each_member's_sign": {"agree": 2, "disagree": 0}, "on_each_pair's_order": {"agree": 1, "disagree": 0}, "mean_difference": 5.0, "mean_absolute_difference_as_percent_of_the_mean_size": 6.3, "mean_absolute_difference_in_changes_between_members_as_percent_of_their_mean_size": 18.4}}}]}